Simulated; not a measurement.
{"series": "Paramagnetic pairs with Ta on a site of Zr in monoclinic ZrO₂, at the charge -1", "what_changes": "its partner (a small v is a vacancy)", "about": "These values are gathered from the members' own records, and the series may have further members that aren't given here. A pair of members is compared in the methods that have both. The methods disagree on it if two put it in opposite orders, each by more than any stated margin, and it's otherwise too close to tell if one is within that margin. Signs are counted likewise. A percentage is null where the mean size is within the margin. Agreement between methods doesn't show that they're right.", "quantities": [{"quantity": "the principal hyperfine coupling of ¹⁷O, for the shell and along the axis where it's largest in HSE06, in MHz", "methods_and_checks": ["These are calculated by DFT in VASP, in HSE06, a dielectric-dependent PBE0, r²SCAN and PBEsol, all at HSE06's static structure, with no spin–orbit coupling. Even in the hybrids, a small isotropic part can be off by tens of per cent or more for that reason, as each record's tests on radicals show. Each cell has one k-point. For the same spin density a coupling goes as 1/S. Against measured couplings, HSE06's median error in size was 7% for nuclei other than transition-metal guests' own, which passed our check, and 39% for those, which missed it: d³ and d⁵ ions were too small, and the d⁷ and d⁸ ions of Co, Ni and Cu too large."], "members": [{"member": "Al_Zr, S = 1/2", "note": "a small coupling of Zr is rough; the PAW file's error in its metal's a is large", "HSE06": 8.54, "DD-PBE0": 8.36, "r²SCAN": 5.03, "PBEsol": 7.41}, {"member": "Cl_O, S = 1/2", "note": "on site 2 of O's 2 kinds (3 Zr at a mean 2.09 Å in the crystal); a small coupling of Zr is rough; the PAW file's error in its metal's a is large; never the lowest charge", "HSE06": -13.4, "DD-PBE0": -13.4, "r²SCAN": -17.6, "PBEsol": -12.0}, {"member": "Ga_Zr, S = 1/2", "note": "a small coupling of Zr is rough; the PAW file's error in its metal's a is large", "HSE06": 8.09, "DD-PBE0": 7.93, "r²SCAN": 4.62, "PBEsol": 7.1}, {"member": "H_i, S = 1/2", "note": "a small coupling of Zr is rough; the PAW file's error in its metal's a is large", "HSE06": 8.85, "DD-PBE0": 8.36, "r²SCAN": 4.58, "PBEsol": 7.28}, {"member": "La_Zr, S = 1/2", "note": "a small coupling of Zr is rough; the PAW file's error in its metal's a is large", "HSE06": 8.42, "DD-PBE0": 8.05, "r²SCAN": 4.81, "PBEsol": 7.03}, {"member": "N_O, S = 1/2", "note": "on site 1 of O's 2 kinds (4 Zr at a mean 2.21 Å in the crystal); a small coupling of Zr is rough; the PAW file's error in its metal's a is large", "HSE06": -8.08, "DD-PBE0": -8.0, "r²SCAN": -11.3, "PBEsol": -5.74}, {"member": "Sc_Zr, S = 1/2", "note": "a small coupling of Zr is rough; the PAW file's error in its metal's a is large", "HSE06": 8.2, "DD-PBE0": 7.87, "r²SCAN": 4.73, "PBEsol": 6.94}, {"member": "Y_Zr, S = 1/2", "note": "a small coupling of Zr is rough; the PAW file's error in its metal's a is large", "HSE06": 8.4, "DD-PBE0": 8.05, "r²SCAN": 4.81, "PBEsol": 7.02}], "agreement": {"margin": 1.0, "all methods": {"on_each_member's_sign": {"agree": 8, "disagree": 0}, "on_each_pair's_order": {"agree": 13, "disagree": 0, "too_close_to_tell": 15}}, "DD-PBE0 against HSE06": {"on_each_member's_sign": {"agree": 8, "disagree": 0}, "on_each_pair's_order": {"agree": 13, "disagree": 0, "too_close_to_tell": 15}, "mean_difference": -0.225, "mean_absolute_difference_as_percent_of_the_mean_size": 2.7, "mean_absolute_difference_in_changes_between_members_as_percent_of_their_mean_size": 2.7}, "r²SCAN against HSE06": {"on_each_member's_sign": {"agree": 8, "disagree": 0}, "on_each_pair's_order": {"agree": 13, "disagree": 0, "too_close_to_tell": 15}, "mean_difference": -3.67, "mean_absolute_difference_as_percent_of_the_mean_size": 40.8, "mean_absolute_difference_in_changes_between_members_as_percent_of_their_mean_size": 4.8}, "PBEsol against HSE06": {"on_each_member's_sign": {"agree": 8, "disagree": 0}, "on_each_pair's_order": {"agree": 13, "disagree": 0, "too_close_to_tell": 15}, "mean_difference": -0.497, "mean_absolute_difference_as_percent_of_the_mean_size": 15.9, "mean_absolute_difference_in_changes_between_members_as_percent_of_their_mean_size": 17.8}}}, {"quantity": "the principal hyperfine coupling of ⁹¹Zr, for the shell and along the axis where it's largest in HSE06, in MHz", "methods_and_checks": ["These are calculated by DFT in VASP, in HSE06, a dielectric-dependent PBE0, r²SCAN and PBEsol, all at HSE06's static structure, with no spin–orbit coupling. Even in the hybrids, a small isotropic part can be off by tens of per cent or more for that reason, as each record's tests on radicals show. Each cell has one k-point. For the same spin density a coupling goes as 1/S. Against measured couplings, HSE06's median error in size was 7% for nuclei other than transition-metal guests' own, which passed our check, and 39% for those, which missed it: d³ and d⁵ ions were too small, and the d⁷ and d⁸ ions of Co, Ni and Cu too large."], "members": [{"member": "Al_Zr, S = 1/2", "note": "a small coupling of Zr is rough; the PAW file's error in its metal's a is large", "HSE06": 19.5, "DD-PBE0": 21.4, "PBEsol": 20.6}, {"member": "Cl_O, S = 1/2", "note": "on site 2 of O's 2 kinds (3 Zr at a mean 2.09 Å in the crystal); a small coupling of Zr is rough; the PAW file's error in its metal's a is large; never the lowest charge", "HSE06": -15.8, "DD-PBE0": -15.9, "r²SCAN": -14.2, "PBEsol": -18.8}, {"member": "Ga_Zr, S = 1/2", "note": "a small coupling of Zr is rough; the PAW file's error in its metal's a is large", "HSE06": 15.7, "DD-PBE0": 18.3, "PBEsol": 20.0}, {"member": "H_i, S = 1/2", "note": "a small coupling of Zr is rough; the PAW file's error in its metal's a is large", "HSE06": -6.01, "DD-PBE0": -5.75, "r²SCAN": -5.45, "PBEsol": -7.78}, {"member": "La_Zr, S = 1/2", "note": "a small coupling of Zr is rough; the PAW file's error in its metal's a is large", "HSE06": -13.6, "DD-PBE0": -13.9, "r²SCAN": -11.6, "PBEsol": -14.9}, {"member": "N_O, S = 1/2", "note": "on site 1 of O's 2 kinds (4 Zr at a mean 2.21 Å in the crystal); a small coupling of Zr is rough; the PAW file's error in its metal's a is large", "HSE06": 18.2, "DD-PBE0": 18.2}, {"member": "Sc_Zr, S = 1/2", "note": "a small coupling of Zr is rough; the PAW file's error in its metal's a is large", "HSE06": -12.6, "DD-PBE0": -13.2, "r²SCAN": -10.7, "PBEsol": -13.9}, {"member": "Y_Zr, S = 1/2", "note": "a small coupling of Zr is rough; the PAW file's error in its metal's a is large", "HSE06": -12.9, "DD-PBE0": -13.2, "r²SCAN": -11.0, "PBEsol": -15.1}]}]}